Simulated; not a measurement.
{"series": "Thermal ALD from Ni(iPr-dad)2 and SiH3N(CH3)2", "what_changes": "the film or its face", "about": "These values are gathered from the members' own records, and the series may have further members that aren't given here. A pair of members is compared in the methods that have both. The methods disagree on it if two put it in opposite orders, each by more than any stated margin, and it's otherwise too close to tell if one is within that margin. Signs are counted likewise. A percentage is null where the mean size is within the margin. Agreement between methods doesn't show that they're right.", "quantities": [{"quantity": "the lowest temperature at which the film grows, limited or not, in K", "methods_and_checks": ["Our own mean-field simulations of thermal ALD on one face of the film, every 25 °C from 50 to 650 °C, with rate constants from plane-wave DFT: rev-vdW-DF2's structures and vibrations, and each functional's single points. Doses are 10 Pa of the precursor for 2 s and 100 Pa of each co-reactant for 10 s. optB88-vdW is close kin to rev-vdW-DF2, and RPBE has no dispersion, which can give a molecule a false barrier to landing. The model has only the film's own surface and buries free carbon only where a quantity says so, so it can miss the decomposition that ends a real window. It assumes that by-products never return, so that an uphill cycle can run, that a dose of Si or B limits itself, and that just one layer of a compound film can react in a cycle, and mixes freely. It also assumes that H and a co-reactant's own species don't crowd the precursor's, though in DFT's layers they do. Many windows rest on that, so a note gives rev-vdW-DF2's value with shared crowding where it differs. Each cycle has its own list of steps, whose choice can change a carbon-bearing precursor's growth hundreds of times, and decide whether there is any. A full layer can jam, since a step's products need their whole size in it, which can give a false lack of growth. Growth can be very sensitive to those sizes: making one residue 7% smaller cut one cycle's a hundredfold, and giving fragments that differ only in H their own sizes, in place of one, moved some onsets by over 200 K, in several functionals alike. Growth counts as the film's where it's near its composition, the precursor doesn't go on depositing with its residues, and no one foreign solid stays favoured, with over one atom a nm² of its foreign elements on the face, through all the doses (in unlimited growth, the precursor's) of the last cycle, or of most of the last ones where they swing. One usually is after some dose, so a real film may be impure. Growth doesn't count as self-limited where a longer dose of the precursor, or of a co-reactant with Al or Zn, was found to raise the deposit steeply, to several layers. All four functionals put every checked deposition from a halide, a carbonyl or RuO4 too far uphill, by about half of its enthalpy's mean size, so a lack of growth, or etching, may be false even where they agree. This model missed our pass mark against published processes (70% of each outcome right, and temperatures within 50 K, better than guessing their median and 75% in order). So did an earlier version, whose cases guided its changes. It ran at its own doses, on flat faces, and is fitted to no case, but wasn't built blind to any. Growth counted, self-limited or not, at any temperature that the paper tried, unless one foreign solid stayed favoured. The figures are rev-vdW-DF2's. Its new cases are too few for a pass. Of 6 processes that grew the metal, it grew it in 3, but all of those are just old cases with one more dose. In 6 that grew an oxide or a nitride, it grew no metal, but nothing else either. For 7 precursors, its temperatures of decomposition were a mean 219 K from the published ones (42% of the absolute temperature; +162 K with its sign), or 120 K (23%; +40 K) if their carbon can become graphite, against 85 K for guessing their median. Many of the published ones are only upper bounds, and one is disputed. On the old cases, which are no test of the changes, it grew the metal in 19 of the 24 that did (RPBE in 4, and rev-vdW-DF2 in 2 if every adsorbate crowds every other), and wrongly in 3 of the 11 that didn't. It was off by 78 K (16%; +58 K) in 18 lowest reported temperatures of growth, against 47 K for guessing, and by 267 K (50%; +255 K) in 8 of decomposition, or 126 K (24%; +37 K) with graphite, against 86 K. Temperatures outside 50 to 650 °C count as those ends, and without graphite 9 of the 15 precursors didn't decompose below 650 °C. Most of the processes that grew the metal burn the ligands of Ru, Rh or Ir, and none confirms the model's growth from a chloride, or of a silicide or an aluminide. The model also missed our pass mark on published processes for Co, Cu, Ni, Pt, W and four nitrides, with no silicide or aluminide among them. They were listed beforehand, but the model was then changed after runs on closely related cycles, and a few weren't calculated. In rev-vdW-DF2 it grew the metal in 13 of 15 that did (7 if every adsorbate crowds every other, and 4 in RPBE), though two of those were only a Cu precursor's own decomposition. The count stayed at 13 until more of nitrogen's steps were added, which made it 14, but that came after these results had been seen, so the gain is no test. It grew the metal in just 2 of 12 more that had been set aside as poorer tests. It grew a conducting nitride in 2 of 10 that did, and only from 450 °C. Of 28 that gave an oxide, another nitride or nothing, it wrongly grew the conductor in 11 (4 with that crowding), and nothing in 14. With O₂ or O₃ as the only co-reactant, all 12 processes of Co, Cu, Ni and W really gave oxides, but it gave the metal in 7. It was off by a mean 122 K (23% of the absolute temperature; +89 K with its sign) in 11 lowest reported temperatures of growth, most of all on the nitrides, against 79 K for guessing their median. In 11 temperatures of decomposition, many only bounds and none on Cu or Ni, it was off by 264 K (51%; +264 K), or 135 K (26%; +84 K) with graphite, against 66 K. Those figures count as 650 °C the 2 that didn't grow below that, and the 7 that didn't decompose (1 with graphite)."], "members": [{"member": "NiSi(010)", "note": "None up to 923 K in rev-vdW-DF2, r²SCAN+rVV10 and optB88-vdW. At 375 to 400 °C in RPBE the deposit's ratio of Si to Ni is over an eighth off 1, so some or all of it is another silicide or the metal, though it counts as NiSi. Any metal from the precursor by itself grows at this compound face's rates, though it would soon cover the face, so such growth may be false. At 400 to 450 °C in rev-vdW-DF2; 525 °C in r²SCAN+rVV10; 350 to 400 °C in optB88-vdW; 275 to 375 °C in RPBE the deposit rises in step with the precursor's dose, though the precursor alone deposits almost nothing. That run has only the shared steps, and may crowd the precursor's own O, N or Si differently, so either result may be false. The precursor's carbon has no sink in the model's main runs, so any that stays shuts the face, and limits the growth by assumption. A lack of deposition by the precursor alone, or a window's upper end, is therefore no sign that it's stable. In the other limit, if its carbon can also become graphite with no barrier, which may be too easy, the precursor alone first goes on depositing at 625 °C in rev-vdW-DF2. Only bare C atoms and chains become graphite, so any other fragments can jam the face, and delay that by over 100 K."}, {"member": "NiSi(111)", "note": "None up to 923 K in rev-vdW-DF2, r²SCAN+rVV10, optB88-vdW and RPBE. Any metal from the precursor by itself grows at this compound face's rates, though it would soon cover the face, so such growth may be false. The precursor's carbon has no sink in the model's main runs, so any that stays shuts the face, and limits the growth by assumption. A lack of deposition by the precursor alone, or a window's upper end, is therefore no sign that it's stable. In the other limit, if its carbon can also become graphite with no barrier, which may be too easy, the precursor alone first goes on depositing at 375 °C in rev-vdW-DF2. Only bare C atoms and chains become graphite, so any other fragments can jam the face, and delay that by over 100 K. "}, {"member": "NiSi₂(111)", "note": "None up to 923 K in r²SCAN+rVV10, optB88-vdW and RPBE. With shared crowding, none. The cycles already deposit from 523 K in rev-vdW-DF2 (solid SiC), 673 K in r²SCAN+rVV10 (solid C) and 623 K in optB88-vdW (solid C), and only the favouring of that solid keeps this from counting. How much of it would form wasn't calculated. Any metal from the precursor by itself grows at this compound face's rates, though it would soon cover the face, so such growth may be false. The precursor's carbon has no sink in the model's main runs, so any that stays shuts the face, and limits the growth by assumption. A lack of deposition by the precursor alone, or a window's upper end, is therefore no sign that it's stable. In the other limit, if its carbon can also become graphite with no barrier, which may be too easy, the precursor alone first goes on depositing at 400 °C in rev-vdW-DF2. Only bare C atoms and chains become graphite, so any other fragments can jam the face, and delay that by over 100 K. ", "rev-vdW-DF2": 898.0}, {"member": "δ-Ni₂Si(100)", "note": "None up to 923 K in rev-vdW-DF2, r²SCAN+rVV10, optB88-vdW and RPBE. Any metal from the precursor by itself grows at this compound face's rates, though it would soon cover the face, so such growth may be false. At 250 to 275 °C in optB88-vdW the deposit rises in step with the precursor's dose, though the precursor alone deposits almost nothing. That run has only the shared steps, and may crowd the precursor's own O, N or Si differently, so either result may be false. The precursor's carbon has no sink in the model's main runs, so any that stays shuts the face, and limits the growth by assumption. A lack of deposition by the precursor alone, or a window's upper end, is therefore no sign that it's stable. In the other limit, if its carbon can also become graphite with no barrier, which may be too easy, the precursor alone first goes on depositing at 225 °C in rev-vdW-DF2. Only bare C atoms and chains become graphite, so any other fragments can jam the face, and delay that by over 100 K. Growth counts as self-limited at 325 to 650 °C in r²SCAN+rVV10, though it's unlimited at a lower temperature. Only thresholds tell the two apart, so it may still rise in step with the dose. At 225 to 275 °C in optB88-vdW the cycles don't settle, but swing, and their mean is given. Such swings need the model's uniform layer, and may not be real. Near or below the simulated amounts of Si*, DFT's layers rebuild the face or react, so their saturation is unsure, and a real face may go on reacting."}]}, {"quantity": "the lowest temperature at which the precursor by itself goes on depositing its metal, or a carbide, nitride, oxide or phosphide of it, in K", "methods_and_checks": ["Our own mean-field simulations of thermal ALD on one face of the film, every 25 °C from 50 to 650 °C, with rate constants from plane-wave DFT: rev-vdW-DF2's structures and vibrations, and each functional's single points. Doses are 10 Pa of the precursor for 2 s and 100 Pa of each co-reactant for 10 s. optB88-vdW is close kin to rev-vdW-DF2, and RPBE has no dispersion, which can give a molecule a false barrier to landing. The model has only the film's own surface and buries free carbon only where a quantity says so, so it can miss the decomposition that ends a real window. It assumes that by-products never return, so that an uphill cycle can run, that a dose of Si or B limits itself, and that just one layer of a compound film can react in a cycle, and mixes freely. It also assumes that H and a co-reactant's own species don't crowd the precursor's, though in DFT's layers they do. Many windows rest on that, so a note gives rev-vdW-DF2's value with shared crowding where it differs. Each cycle has its own list of steps, whose choice can change a carbon-bearing precursor's growth hundreds of times, and decide whether there is any. A full layer can jam, since a step's products need their whole size in it, which can give a false lack of growth. Growth can be very sensitive to those sizes: making one residue 7% smaller cut one cycle's a hundredfold, and giving fragments that differ only in H their own sizes, in place of one, moved some onsets by over 200 K, in several functionals alike. Growth counts as the film's where it's near its composition, the precursor doesn't go on depositing with its residues, and no one foreign solid stays favoured, with over one atom a nm² of its foreign elements on the face, through all the doses (in unlimited growth, the precursor's) of the last cycle, or of most of the last ones where they swing. One usually is after some dose, so a real film may be impure. Growth doesn't count as self-limited where a longer dose of the precursor, or of a co-reactant with Al or Zn, was found to raise the deposit steeply, to several layers. All four functionals put every checked deposition from a halide, a carbonyl or RuO4 too far uphill, by about half of its enthalpy's mean size, so a lack of growth, or etching, may be false even where they agree. This model missed our pass mark against published processes (70% of each outcome right, and temperatures within 50 K, better than guessing their median and 75% in order). So did an earlier version, whose cases guided its changes. It ran at its own doses, on flat faces, and is fitted to no case, but wasn't built blind to any. Growth counted, self-limited or not, at any temperature that the paper tried, unless one foreign solid stayed favoured. The figures are rev-vdW-DF2's. Its new cases are too few for a pass. Of 6 processes that grew the metal, it grew it in 3, but all of those are just old cases with one more dose. In 6 that grew an oxide or a nitride, it grew no metal, but nothing else either. For 7 precursors, its temperatures of decomposition were a mean 219 K from the published ones (42% of the absolute temperature; +162 K with its sign), or 120 K (23%; +40 K) if their carbon can become graphite, against 85 K for guessing their median. Many of the published ones are only upper bounds, and one is disputed. On the old cases, which are no test of the changes, it grew the metal in 19 of the 24 that did (RPBE in 4, and rev-vdW-DF2 in 2 if every adsorbate crowds every other), and wrongly in 3 of the 11 that didn't. It was off by 78 K (16%; +58 K) in 18 lowest reported temperatures of growth, against 47 K for guessing, and by 267 K (50%; +255 K) in 8 of decomposition, or 126 K (24%; +37 K) with graphite, against 86 K. Temperatures outside 50 to 650 °C count as those ends, and without graphite 9 of the 15 precursors didn't decompose below 650 °C. Most of the processes that grew the metal burn the ligands of Ru, Rh or Ir, and none confirms the model's growth from a chloride, or of a silicide or an aluminide. The model also missed our pass mark on published processes for Co, Cu, Ni, Pt, W and four nitrides, with no silicide or aluminide among them. They were listed beforehand, but the model was then changed after runs on closely related cycles, and a few weren't calculated. In rev-vdW-DF2 it grew the metal in 13 of 15 that did (7 if every adsorbate crowds every other, and 4 in RPBE), though two of those were only a Cu precursor's own decomposition. The count stayed at 13 until more of nitrogen's steps were added, which made it 14, but that came after these results had been seen, so the gain is no test. It grew the metal in just 2 of 12 more that had been set aside as poorer tests. It grew a conducting nitride in 2 of 10 that did, and only from 450 °C. Of 28 that gave an oxide, another nitride or nothing, it wrongly grew the conductor in 11 (4 with that crowding), and nothing in 14. With O₂ or O₃ as the only co-reactant, all 12 processes of Co, Cu, Ni and W really gave oxides, but it gave the metal in 7. It was off by a mean 122 K (23% of the absolute temperature; +89 K with its sign) in 11 lowest reported temperatures of growth, most of all on the nitrides, against 79 K for guessing their median. In 11 temperatures of decomposition, many only bounds and none on Cu or Ni, it was off by 264 K (51%; +264 K), or 135 K (26%; +84 K) with graphite, against 66 K. Those figures count as 650 °C the 2 that didn't grow below that, and the 7 that didn't decompose (1 with graphite)."], "members": [{"member": "NiSi(010)", "note": "With shared crowding, none. Any metal from the precursor by itself grows at this compound face's rates, though it would soon cover the face, so such growth may be false. At 400 to 450 °C in rev-vdW-DF2; 525 °C in r²SCAN+rVV10; 350 to 400 °C in optB88-vdW; 275 to 375 °C in RPBE the deposit rises in step with the precursor's dose, though the precursor alone deposits almost nothing. That run has only the shared steps, and may crowd the precursor's own O, N or Si differently, so either result may be false. The precursor's carbon has no sink in the model's main runs, so any that stays shuts the face, and limits the growth by assumption. A lack of deposition by the precursor alone, or a window's upper end, is therefore no sign that it's stable. In the other limit, if its carbon can also become graphite with no barrier, which may be too easy, the precursor alone first goes on depositing at 625 °C in rev-vdW-DF2. Only bare C atoms and chains become graphite, so any other fragments can jam the face, and delay that by over 100 K.", "rev-vdW-DF2": 748.0, "r²SCAN+rVV10": 823.0, "optB88-vdW": 873.0}, {"member": "NiSi(111)", "note": "No temperature can be given in r²SCAN+rVV10 and RPBE. With shared crowding, 673 K. Any metal from the precursor by itself grows at this compound face's rates, though it would soon cover the face, so such growth may be false. The precursor's carbon has no sink in the model's main runs, so any that stays shuts the face, and limits the growth by assumption. A lack of deposition by the precursor alone, or a window's upper end, is therefore no sign that it's stable. In the other limit, if its carbon can also become graphite with no barrier, which may be too easy, the precursor alone first goes on depositing at 375 °C in rev-vdW-DF2. Only bare C atoms and chains become graphite, so any other fragments can jam the face, and delay that by over 100 K.", "rev-vdW-DF2": 873.0, "optB88-vdW": 873.0}, {"member": "NiSi₂(111)", "note": "No temperature can be given in RPBE. With shared crowding, 723 K. Any metal from the precursor by itself grows at this compound face's rates, though it would soon cover the face, so such growth may be false. The precursor's carbon has no sink in the model's main runs, so any that stays shuts the face, and limits the growth by assumption. A lack of deposition by the precursor alone, or a window's upper end, is therefore no sign that it's stable. In the other limit, if its carbon can also become graphite with no barrier, which may be too easy, the precursor alone first goes on depositing at 400 °C in rev-vdW-DF2. Only bare C atoms and chains become graphite, so any other fragments can jam the face, and delay that by over 100 K.", "rev-vdW-DF2": 673.0, "r²SCAN+rVV10": 698.0, "optB88-vdW": 673.0}, {"member": "δ-Ni₂Si(100)", "note": "No temperature can be given in RPBE. With shared crowding, 523 K. Any metal from the precursor by itself grows at this compound face's rates, though it would soon cover the face, so such growth may be false. At 250 to 275 °C in optB88-vdW the deposit rises in step with the precursor's dose, though the precursor alone deposits almost nothing. That run has only the shared steps, and may crowd the precursor's own O, N or Si differently, so either result may be false. The precursor's carbon has no sink in the model's main runs, so any that stays shuts the face, and limits the growth by assumption. A lack of deposition by the precursor alone, or a window's upper end, is therefore no sign that it's stable. In the other limit, if its carbon can also become graphite with no barrier, which may be too easy, the precursor alone first goes on depositing at 225 °C in rev-vdW-DF2. Only bare C atoms and chains become graphite, so any other fragments can jam the face, and delay that by over 100 K.", "r²SCAN+rVV10": 548.0}]}, {"quantity": "the lowest temperature at which one dose of the precursor by itself leaves a C atom a nm² in broken ligands, in K", "methods_and_checks": ["Our own mean-field simulations of thermal ALD on one face of the film, every 25 °C from 50 to 650 °C, with rate constants from plane-wave DFT: rev-vdW-DF2's structures and vibrations, and each functional's single points. Doses are 10 Pa of the precursor for 2 s and 100 Pa of each co-reactant for 10 s. optB88-vdW is close kin to rev-vdW-DF2, and RPBE has no dispersion, which can give a molecule a false barrier to landing. The model has only the film's own surface and buries free carbon only where a quantity says so, so it can miss the decomposition that ends a real window. It assumes that by-products never return, so that an uphill cycle can run, that a dose of Si or B limits itself, and that just one layer of a compound film can react in a cycle, and mixes freely. It also assumes that H and a co-reactant's own species don't crowd the precursor's, though in DFT's layers they do. Many windows rest on that, so a note gives rev-vdW-DF2's value with shared crowding where it differs. Each cycle has its own list of steps, whose choice can change a carbon-bearing precursor's growth hundreds of times, and decide whether there is any. A full layer can jam, since a step's products need their whole size in it, which can give a false lack of growth. Growth can be very sensitive to those sizes: making one residue 7% smaller cut one cycle's a hundredfold, and giving fragments that differ only in H their own sizes, in place of one, moved some onsets by over 200 K, in several functionals alike. Growth counts as the film's where it's near its composition, the precursor doesn't go on depositing with its residues, and no one foreign solid stays favoured, with over one atom a nm² of its foreign elements on the face, through all the doses (in unlimited growth, the precursor's) of the last cycle, or of most of the last ones where they swing. One usually is after some dose, so a real film may be impure. Growth doesn't count as self-limited where a longer dose of the precursor, or of a co-reactant with Al or Zn, was found to raise the deposit steeply, to several layers. All four functionals put every checked deposition from a halide, a carbonyl or RuO4 too far uphill, by about half of its enthalpy's mean size, so a lack of growth, or etching, may be false even where they agree. This model missed our pass mark against published processes (70% of each outcome right, and temperatures within 50 K, better than guessing their median and 75% in order). So did an earlier version, whose cases guided its changes. It ran at its own doses, on flat faces, and is fitted to no case, but wasn't built blind to any. Growth counted, self-limited or not, at any temperature that the paper tried, unless one foreign solid stayed favoured. The figures are rev-vdW-DF2's. Its new cases are too few for a pass. Of 6 processes that grew the metal, it grew it in 3, but all of those are just old cases with one more dose. In 6 that grew an oxide or a nitride, it grew no metal, but nothing else either. For 7 precursors, its temperatures of decomposition were a mean 219 K from the published ones (42% of the absolute temperature; +162 K with its sign), or 120 K (23%; +40 K) if their carbon can become graphite, against 85 K for guessing their median. Many of the published ones are only upper bounds, and one is disputed. On the old cases, which are no test of the changes, it grew the metal in 19 of the 24 that did (RPBE in 4, and rev-vdW-DF2 in 2 if every adsorbate crowds every other), and wrongly in 3 of the 11 that didn't. It was off by 78 K (16%; +58 K) in 18 lowest reported temperatures of growth, against 47 K for guessing, and by 267 K (50%; +255 K) in 8 of decomposition, or 126 K (24%; +37 K) with graphite, against 86 K. Temperatures outside 50 to 650 °C count as those ends, and without graphite 9 of the 15 precursors didn't decompose below 650 °C. Most of the processes that grew the metal burn the ligands of Ru, Rh or Ir, and none confirms the model's growth from a chloride, or of a silicide or an aluminide. The model also missed our pass mark on published processes for Co, Cu, Ni, Pt, W and four nitrides, with no silicide or aluminide among them. They were listed beforehand, but the model was then changed after runs on closely related cycles, and a few weren't calculated. In rev-vdW-DF2 it grew the metal in 13 of 15 that did (7 if every adsorbate crowds every other, and 4 in RPBE), though two of those were only a Cu precursor's own decomposition. The count stayed at 13 until more of nitrogen's steps were added, which made it 14, but that came after these results had been seen, so the gain is no test. It grew the metal in just 2 of 12 more that had been set aside as poorer tests. It grew a conducting nitride in 2 of 10 that did, and only from 450 °C. Of 28 that gave an oxide, another nitride or nothing, it wrongly grew the conductor in 11 (4 with that crowding), and nothing in 14. With O₂ or O₃ as the only co-reactant, all 12 processes of Co, Cu, Ni and W really gave oxides, but it gave the metal in 7. It was off by a mean 122 K (23% of the absolute temperature; +89 K with its sign) in 11 lowest reported temperatures of growth, most of all on the nitrides, against 79 K for guessing their median. In 11 temperatures of decomposition, many only bounds and none on Cu or Ni, it was off by 264 K (51%; +264 K), or 135 K (26%; +84 K) with graphite, against 66 K. Those figures count as 650 °C the 2 that didn't grow below that, and the 7 that didn't decompose (1 with graphite)."], "members": [{"member": "NiSi(010)", "note": "Perhaps lower in rev-vdW-DF2, r²SCAN+rVV10, optB88-vdW and RPBE. Any metal from the precursor by itself grows at this compound face's rates, though it would soon cover the face, so such growth may be false. At 400 to 450 °C in rev-vdW-DF2; 525 °C in r²SCAN+rVV10; 350 to 400 °C in optB88-vdW; 275 to 375 °C in RPBE the deposit rises in step with the precursor's dose, though the precursor alone deposits almost nothing. That run has only the shared steps, and may crowd the precursor's own O, N or Si differently, so either result may be false. The precursor's carbon has no sink in the model's main runs, so any that stays shuts the face, and limits the growth by assumption. A lack of deposition by the precursor alone, or a window's upper end, is therefore no sign that it's stable. In the other limit, if its carbon can also become graphite with no barrier, which may be too easy, the precursor alone first goes on depositing at 625 °C in rev-vdW-DF2. Only bare C atoms and chains become graphite, so any other fragments can jam the face, and delay that by over 100 K."}, {"member": "NiSi(111)", "note": "None up to 923 K in RPBE. Perhaps lower in rev-vdW-DF2, r²SCAN+rVV10 and optB88-vdW. Any metal from the precursor by itself grows at this compound face's rates, though it would soon cover the face, so such growth may be false. The precursor's carbon has no sink in the model's main runs, so any that stays shuts the face, and limits the growth by assumption. A lack of deposition by the precursor alone, or a window's upper end, is therefore no sign that it's stable. In the other limit, if its carbon can also become graphite with no barrier, which may be too easy, the precursor alone first goes on depositing at 375 °C in rev-vdW-DF2. Only bare C atoms and chains become graphite, so any other fragments can jam the face, and delay that by over 100 K."}, {"member": "NiSi₂(111)", "note": "None up to 923 K in RPBE. With shared crowding, 448 K. Any metal from the precursor by itself grows at this compound face's rates, though it would soon cover the face, so such growth may be false. The precursor's carbon has no sink in the model's main runs, so any that stays shuts the face, and limits the growth by assumption. A lack of deposition by the precursor alone, or a window's upper end, is therefore no sign that it's stable. In the other limit, if its carbon can also become graphite with no barrier, which may be too easy, the precursor alone first goes on depositing at 400 °C in rev-vdW-DF2. Only bare C atoms and chains become graphite, so any other fragments can jam the face, and delay that by over 100 K.", "rev-vdW-DF2": 373.0, "r²SCAN+rVV10": 373.0, "optB88-vdW": 398.0}, {"member": "δ-Ni₂Si(100)", "note": "None up to 923 K in RPBE. Perhaps lower in rev-vdW-DF2. Any metal from the precursor by itself grows at this compound face's rates, though it would soon cover the face, so such growth may be false. At 250 to 275 °C in optB88-vdW the deposit rises in step with the precursor's dose, though the precursor alone deposits almost nothing. That run has only the shared steps, and may crowd the precursor's own O, N or Si differently, so either result may be false. The precursor's carbon has no sink in the model's main runs, so any that stays shuts the face, and limits the growth by assumption. A lack of deposition by the precursor alone, or a window's upper end, is therefore no sign that it's stable. In the other limit, if its carbon can also become graphite with no barrier, which may be too easy, the precursor alone first goes on depositing at 225 °C in rev-vdW-DF2. Only bare C atoms and chains become graphite, so any other fragments can jam the face, and delay that by over 100 K.", "r²SCAN+rVV10": 348.0, "optB88-vdW": 348.0}]}, {"quantity": "the lowest temperature at which the precursor by itself goes on depositing if its carbon can also become graphite with no barrier, in K", "methods_and_checks": ["Our own mean-field simulations of thermal ALD on one face of the film, every 25 °C from 50 to 650 °C, with rate constants from plane-wave DFT: rev-vdW-DF2's structures and vibrations, and each functional's single points. Doses are 10 Pa of the precursor for 2 s and 100 Pa of each co-reactant for 10 s. optB88-vdW is close kin to rev-vdW-DF2, and RPBE has no dispersion, which can give a molecule a false barrier to landing. The model has only the film's own surface and buries free carbon only where a quantity says so, so it can miss the decomposition that ends a real window. It assumes that by-products never return, so that an uphill cycle can run, that a dose of Si or B limits itself, and that just one layer of a compound film can react in a cycle, and mixes freely. It also assumes that H and a co-reactant's own species don't crowd the precursor's, though in DFT's layers they do. Many windows rest on that, so a note gives rev-vdW-DF2's value with shared crowding where it differs. Each cycle has its own list of steps, whose choice can change a carbon-bearing precursor's growth hundreds of times, and decide whether there is any. A full layer can jam, since a step's products need their whole size in it, which can give a false lack of growth. Growth can be very sensitive to those sizes: making one residue 7% smaller cut one cycle's a hundredfold, and giving fragments that differ only in H their own sizes, in place of one, moved some onsets by over 200 K, in several functionals alike. Growth counts as the film's where it's near its composition, the precursor doesn't go on depositing with its residues, and no one foreign solid stays favoured, with over one atom a nm² of its foreign elements on the face, through all the doses (in unlimited growth, the precursor's) of the last cycle, or of most of the last ones where they swing. One usually is after some dose, so a real film may be impure. Growth doesn't count as self-limited where a longer dose of the precursor, or of a co-reactant with Al or Zn, was found to raise the deposit steeply, to several layers. All four functionals put every checked deposition from a halide, a carbonyl or RuO4 too far uphill, by about half of its enthalpy's mean size, so a lack of growth, or etching, may be false even where they agree. This model missed our pass mark against published processes (70% of each outcome right, and temperatures within 50 K, better than guessing their median and 75% in order). So did an earlier version, whose cases guided its changes. It ran at its own doses, on flat faces, and is fitted to no case, but wasn't built blind to any. Growth counted, self-limited or not, at any temperature that the paper tried, unless one foreign solid stayed favoured. The figures are rev-vdW-DF2's. Its new cases are too few for a pass. Of 6 processes that grew the metal, it grew it in 3, but all of those are just old cases with one more dose. In 6 that grew an oxide or a nitride, it grew no metal, but nothing else either. For 7 precursors, its temperatures of decomposition were a mean 219 K from the published ones (42% of the absolute temperature; +162 K with its sign), or 120 K (23%; +40 K) if their carbon can become graphite, against 85 K for guessing their median. Many of the published ones are only upper bounds, and one is disputed. On the old cases, which are no test of the changes, it grew the metal in 19 of the 24 that did (RPBE in 4, and rev-vdW-DF2 in 2 if every adsorbate crowds every other), and wrongly in 3 of the 11 that didn't. It was off by 78 K (16%; +58 K) in 18 lowest reported temperatures of growth, against 47 K for guessing, and by 267 K (50%; +255 K) in 8 of decomposition, or 126 K (24%; +37 K) with graphite, against 86 K. Temperatures outside 50 to 650 °C count as those ends, and without graphite 9 of the 15 precursors didn't decompose below 650 °C. Most of the processes that grew the metal burn the ligands of Ru, Rh or Ir, and none confirms the model's growth from a chloride, or of a silicide or an aluminide. The model also missed our pass mark on published processes for Co, Cu, Ni, Pt, W and four nitrides, with no silicide or aluminide among them. They were listed beforehand, but the model was then changed after runs on closely related cycles, and a few weren't calculated. In rev-vdW-DF2 it grew the metal in 13 of 15 that did (7 if every adsorbate crowds every other, and 4 in RPBE), though two of those were only a Cu precursor's own decomposition. The count stayed at 13 until more of nitrogen's steps were added, which made it 14, but that came after these results had been seen, so the gain is no test. It grew the metal in just 2 of 12 more that had been set aside as poorer tests. It grew a conducting nitride in 2 of 10 that did, and only from 450 °C. Of 28 that gave an oxide, another nitride or nothing, it wrongly grew the conductor in 11 (4 with that crowding), and nothing in 14. With O₂ or O₃ as the only co-reactant, all 12 processes of Co, Cu, Ni and W really gave oxides, but it gave the metal in 7. It was off by a mean 122 K (23% of the absolute temperature; +89 K with its sign) in 11 lowest reported temperatures of growth, most of all on the nitrides, against 79 K for guessing their median. In 11 temperatures of decomposition, many only bounds and none on Cu or Ni, it was off by 264 K (51%; +264 K), or 135 K (26%; +84 K) with graphite, against 66 K. Those figures count as 650 °C the 2 that didn't grow below that, and the 7 that didn't decompose (1 with graphite)."], "members": [{"member": "NiSi(010)", "note": "No temperature can be given in r²SCAN+rVV10 and optB88-vdW. With shared crowding, none. Any metal from the precursor by itself grows at this compound face's rates, though it would soon cover the face, so such growth may be false. At 400 to 450 °C in rev-vdW-DF2; 525 °C in r²SCAN+rVV10; 350 to 400 °C in optB88-vdW; 275 to 375 °C in RPBE the deposit rises in step with the precursor's dose, though the precursor alone deposits almost nothing. That run has only the shared steps, and may crowd the precursor's own O, N or Si differently, so either result may be false. The precursor's carbon has no sink in the model's main runs, so any that stays shuts the face, and limits the growth by assumption. A lack of deposition by the precursor alone, or a window's upper end, is therefore no sign that it's stable. In the other limit, if its carbon can also become graphite with no barrier, which may be too easy, the precursor alone first goes on depositing at 625 °C in rev-vdW-DF2. Only bare C atoms and chains become graphite, so any other fragments can jam the face, and delay that by over 100 K.", "rev-vdW-DF2": 898.0}, {"member": "NiSi(111)", "note": "No temperature can be given in RPBE. With shared crowding, none. Any metal from the precursor by itself grows at this compound face's rates, though it would soon cover the face, so such growth may be false. The precursor's carbon has no sink in the model's main runs, so any that stays shuts the face, and limits the growth by assumption. A lack of deposition by the precursor alone, or a window's upper end, is therefore no sign that it's stable. In the other limit, if its carbon can also become graphite with no barrier, which may be too easy, the precursor alone first goes on depositing at 375 °C in rev-vdW-DF2. Only bare C atoms and chains become graphite, so any other fragments can jam the face, and delay that by over 100 K.", "rev-vdW-DF2": 648.0, "r²SCAN+rVV10": 698.0, "optB88-vdW": 673.0}, {"member": "NiSi₂(111)", "note": "No temperature can be given in RPBE. With shared crowding, none. Any metal from the precursor by itself grows at this compound face's rates, though it would soon cover the face, so such growth may be false. The precursor's carbon has no sink in the model's main runs, so any that stays shuts the face, and limits the growth by assumption. A lack of deposition by the precursor alone, or a window's upper end, is therefore no sign that it's stable. In the other limit, if its carbon can also become graphite with no barrier, which may be too easy, the precursor alone first goes on depositing at 400 °C in rev-vdW-DF2. Only bare C atoms and chains become graphite, so any other fragments can jam the face, and delay that by over 100 K.", "rev-vdW-DF2": 673.0, "r²SCAN+rVV10": 698.0, "optB88-vdW": 648.0}, {"member": "δ-Ni₂Si(100)", "note": "No temperature can be given in RPBE. Any metal from the precursor by itself grows at this compound face's rates, though it would soon cover the face, so such growth may be false. At 250 to 275 °C in optB88-vdW the deposit rises in step with the precursor's dose, though the precursor alone deposits almost nothing. That run has only the shared steps, and may crowd the precursor's own O, N or Si differently, so either result may be false. The precursor's carbon has no sink in the model's main runs, so any that stays shuts the face, and limits the growth by assumption. A lack of deposition by the precursor alone, or a window's upper end, is therefore no sign that it's stable. In the other limit, if its carbon can also become graphite with no barrier, which may be too easy, the precursor alone first goes on depositing at 225 °C in rev-vdW-DF2. Only bare C atoms and chains become graphite, so any other fragments can jam the face, and delay that by over 100 K.", "r²SCAN+rVV10": 523.0}]}, {"quantity": "the width of the film's window of self-limited growth up to 400 °C, in K (25 for each temperature in it)", "methods_and_checks": ["Our own mean-field simulations of thermal ALD on one face of the film, every 25 °C from 50 to 650 °C, with rate constants from plane-wave DFT: rev-vdW-DF2's structures and vibrations, and each functional's single points. Doses are 10 Pa of the precursor for 2 s and 100 Pa of each co-reactant for 10 s. optB88-vdW is close kin to rev-vdW-DF2, and RPBE has no dispersion, which can give a molecule a false barrier to landing. The model has only the film's own surface and buries free carbon only where a quantity says so, so it can miss the decomposition that ends a real window. It assumes that by-products never return, so that an uphill cycle can run, that a dose of Si or B limits itself, and that just one layer of a compound film can react in a cycle, and mixes freely. It also assumes that H and a co-reactant's own species don't crowd the precursor's, though in DFT's layers they do. Many windows rest on that, so a note gives rev-vdW-DF2's value with shared crowding where it differs. Each cycle has its own list of steps, whose choice can change a carbon-bearing precursor's growth hundreds of times, and decide whether there is any. A full layer can jam, since a step's products need their whole size in it, which can give a false lack of growth. Growth can be very sensitive to those sizes: making one residue 7% smaller cut one cycle's a hundredfold, and giving fragments that differ only in H their own sizes, in place of one, moved some onsets by over 200 K, in several functionals alike. Growth counts as the film's where it's near its composition, the precursor doesn't go on depositing with its residues, and no one foreign solid stays favoured, with over one atom a nm² of its foreign elements on the face, through all the doses (in unlimited growth, the precursor's) of the last cycle, or of most of the last ones where they swing. One usually is after some dose, so a real film may be impure. Growth doesn't count as self-limited where a longer dose of the precursor, or of a co-reactant with Al or Zn, was found to raise the deposit steeply, to several layers. All four functionals put every checked deposition from a halide, a carbonyl or RuO4 too far uphill, by about half of its enthalpy's mean size, so a lack of growth, or etching, may be false even where they agree. This model missed our pass mark against published processes (70% of each outcome right, and temperatures within 50 K, better than guessing their median and 75% in order). So did an earlier version, whose cases guided its changes. It ran at its own doses, on flat faces, and is fitted to no case, but wasn't built blind to any. Growth counted, self-limited or not, at any temperature that the paper tried, unless one foreign solid stayed favoured. The figures are rev-vdW-DF2's. Its new cases are too few for a pass. Of 6 processes that grew the metal, it grew it in 3, but all of those are just old cases with one more dose. In 6 that grew an oxide or a nitride, it grew no metal, but nothing else either. For 7 precursors, its temperatures of decomposition were a mean 219 K from the published ones (42% of the absolute temperature; +162 K with its sign), or 120 K (23%; +40 K) if their carbon can become graphite, against 85 K for guessing their median. Many of the published ones are only upper bounds, and one is disputed. On the old cases, which are no test of the changes, it grew the metal in 19 of the 24 that did (RPBE in 4, and rev-vdW-DF2 in 2 if every adsorbate crowds every other), and wrongly in 3 of the 11 that didn't. It was off by 78 K (16%; +58 K) in 18 lowest reported temperatures of growth, against 47 K for guessing, and by 267 K (50%; +255 K) in 8 of decomposition, or 126 K (24%; +37 K) with graphite, against 86 K. Temperatures outside 50 to 650 °C count as those ends, and without graphite 9 of the 15 precursors didn't decompose below 650 °C. Most of the processes that grew the metal burn the ligands of Ru, Rh or Ir, and none confirms the model's growth from a chloride, or of a silicide or an aluminide. The model also missed our pass mark on published processes for Co, Cu, Ni, Pt, W and four nitrides, with no silicide or aluminide among them. They were listed beforehand, but the model was then changed after runs on closely related cycles, and a few weren't calculated. In rev-vdW-DF2 it grew the metal in 13 of 15 that did (7 if every adsorbate crowds every other, and 4 in RPBE), though two of those were only a Cu precursor's own decomposition. The count stayed at 13 until more of nitrogen's steps were added, which made it 14, but that came after these results had been seen, so the gain is no test. It grew the metal in just 2 of 12 more that had been set aside as poorer tests. It grew a conducting nitride in 2 of 10 that did, and only from 450 °C. Of 28 that gave an oxide, another nitride or nothing, it wrongly grew the conductor in 11 (4 with that crowding), and nothing in 14. With O₂ or O₃ as the only co-reactant, all 12 processes of Co, Cu, Ni and W really gave oxides, but it gave the metal in 7. It was off by a mean 122 K (23% of the absolute temperature; +89 K with its sign) in 11 lowest reported temperatures of growth, most of all on the nitrides, against 79 K for guessing their median. In 11 temperatures of decomposition, many only bounds and none on Cu or Ni, it was off by 264 K (51%; +264 K), or 135 K (26%; +84 K) with graphite, against 66 K. Those figures count as 650 °C the 2 that didn't grow below that, and the 7 that didn't decompose (1 with graphite)."], "members": [{"member": "NiSi(010)", "note": "At 375 to 400 °C in RPBE the deposit's ratio of Si to Ni is over an eighth off 1, so some or all of it is another silicide or the metal, though it counts as NiSi. Any metal from the precursor by itself grows at this compound face's rates, though it would soon cover the face, so such growth may be false. At 400 to 450 °C in rev-vdW-DF2; 525 °C in r²SCAN+rVV10; 350 to 400 °C in optB88-vdW; 275 to 375 °C in RPBE the deposit rises in step with the precursor's dose, though the precursor alone deposits almost nothing. That run has only the shared steps, and may crowd the precursor's own O, N or Si differently, so either result may be false. The precursor's carbon has no sink in the model's main runs, so any that stays shuts the face, and limits the growth by assumption. A lack of deposition by the precursor alone, or a window's upper end, is therefore no sign that it's stable. In the other limit, if its carbon can also become graphite with no barrier, which may be too easy, the precursor alone first goes on depositing at 625 °C in rev-vdW-DF2. Only bare C atoms and chains become graphite, so any other fragments can jam the face, and delay that by over 100 K.", "rev-vdW-DF2": 0.0, "r²SCAN+rVV10": 0.0, "optB88-vdW": 0.0, "RPBE": 0.0}, {"member": "NiSi(111)", "note": "Any metal from the precursor by itself grows at this compound face's rates, though it would soon cover the face, so such growth may be false. The precursor's carbon has no sink in the model's main runs, so any that stays shuts the face, and limits the growth by assumption. A lack of deposition by the precursor alone, or a window's upper end, is therefore no sign that it's stable. In the other limit, if its carbon can also become graphite with no barrier, which may be too easy, the precursor alone first goes on depositing at 375 °C in rev-vdW-DF2. Only bare C atoms and chains become graphite, so any other fragments can jam the face, and delay that by over 100 K. ", "rev-vdW-DF2": 0.0, "r²SCAN+rVV10": 0.0, "optB88-vdW": 0.0, "RPBE": 0.0}, {"member": "NiSi₂(111)", "note": "Any metal from the precursor by itself grows at this compound face's rates, though it would soon cover the face, so such growth may be false. The precursor's carbon has no sink in the model's main runs, so any that stays shuts the face, and limits the growth by assumption. A lack of deposition by the precursor alone, or a window's upper end, is therefore no sign that it's stable. In the other limit, if its carbon can also become graphite with no barrier, which may be too easy, the precursor alone first goes on depositing at 400 °C in rev-vdW-DF2. Only bare C atoms and chains become graphite, so any other fragments can jam the face, and delay that by over 100 K. ", "rev-vdW-DF2": 0.0, "r²SCAN+rVV10": 0.0, "optB88-vdW": 0.0, "RPBE": 0.0}, {"member": "δ-Ni₂Si(100)", "note": "Any metal from the precursor by itself grows at this compound face's rates, though it would soon cover the face, so such growth may be false. At 250 to 275 °C in optB88-vdW the deposit rises in step with the precursor's dose, though the precursor alone deposits almost nothing. That run has only the shared steps, and may crowd the precursor's own O, N or Si differently, so either result may be false. The precursor's carbon has no sink in the model's main runs, so any that stays shuts the face, and limits the growth by assumption. A lack of deposition by the precursor alone, or a window's upper end, is therefore no sign that it's stable. In the other limit, if its carbon can also become graphite with no barrier, which may be too easy, the precursor alone first goes on depositing at 225 °C in rev-vdW-DF2. Only bare C atoms and chains become graphite, so any other fragments can jam the face, and delay that by over 100 K. Growth counts as self-limited at 325 to 650 °C in r²SCAN+rVV10, though it's unlimited at a lower temperature. Only thresholds tell the two apart, so it may still rise in step with the dose. At 225 to 275 °C in optB88-vdW the cycles don't settle, but swing, and their mean is given. Such swings need the model's uniform layer, and may not be real. Near or below the simulated amounts of Si*, DFT's layers rebuild the face or react, so their saturation is unsure, and a real face may go on reacting.", "rev-vdW-DF2": 0.0, "r²SCAN+rVV10": 0.0, "optB88-vdW": 0.0, "RPBE": 0.0}], "agreement": {"margin": 25.0, "all methods but RPBE": {"on_each_member's_sign": {"agree": 0, "disagree": 0, "too_close_to_tell": 4}, "on_each_pair's_order": {"agree": 0, "disagree": 0, "too_close_to_tell": 6}}, "all methods": {"on_each_member's_sign": {"agree": 0, "disagree": 0, "too_close_to_tell": 4}, "on_each_pair's_order": {"agree": 0, "disagree": 0, "too_close_to_tell": 6}}, "r²SCAN+rVV10 against rev-vdW-DF2": {"on_each_member's_sign": {"agree": 0, "disagree": 0, "too_close_to_tell": 4}, "on_each_pair's_order": {"agree": 0, "disagree": 0, "too_close_to_tell": 6}, "mean_difference": 0.0, "mean_absolute_difference_as_percent_of_the_mean_size": null, "mean_absolute_difference_in_changes_between_members_as_percent_of_their_mean_size": null}, "optB88-vdW against rev-vdW-DF2": {"on_each_member's_sign": {"agree": 0, "disagree": 0, "too_close_to_tell": 4}, "on_each_pair's_order": {"agree": 0, "disagree": 0, "too_close_to_tell": 6}, "mean_difference": 0.0, "mean_absolute_difference_as_percent_of_the_mean_size": null, "mean_absolute_difference_in_changes_between_members_as_percent_of_their_mean_size": null}, "RPBE against rev-vdW-DF2": {"on_each_member's_sign": {"agree": 0, "disagree": 0, "too_close_to_tell": 4}, "on_each_pair's_order": {"agree": 0, "disagree": 0, "too_close_to_tell": 6}, "mean_difference": 0.0, "mean_absolute_difference_as_percent_of_the_mean_size": null, "mean_absolute_difference_in_changes_between_members_as_percent_of_their_mean_size": null}}}]}